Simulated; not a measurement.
{"reaction": "Cu(acac)2 + HN(CH3)2 → Cu(N(CH3)2)(acac) + Hacac", "what": "Protolysis in the gas: the N(CH3)2 of HN(CH3)2 takes the place of acac on Cu, and that leaves with its H.", "abbreviations": {"Hacac": "acetylacetone (enol), C5H8O2", "acac": "acetylacetonate, C5H7O2"}, "about": "One reaction of two uncharged molecules in the gas. The first is a precursor for atomic layer or chemical vapour deposition, a fragment of one or the product of its earlier exchanges, and the other a co-reactant, etchant, by-product or radical that it may meet. Such reactions run where doses overlap, and are only analogues of those on a surface. The reaction was listed by rule, so the same pair may react faster in another way, and its molecules may never have been made. Each is taken as a monomer, though some, such as BH3 and many of Al's, dimerise. Formulas show which atoms are joined, and no multiple bonds.", "method": {"program": "PySCF 2.15.1, in Gaussian basis sets with density fitting. Elements beyond Kr have scalar-relativistic core potentials, and lighter ones no relativity.", "search": "The learned potential OrbMol-v2 searched each molecule's shapes, conformers and spins. It sought the path from random guesses with the bonds half made, and by drawing the free molecules together, and followed each saddle down on both sides. Isomers of one complex are taken to interconvert freely.", "structures": "The lowest few forms of each molecule and the lowest path's saddles were relaxed in ωB97X-D3(BJ), in def2-TZVP with def2-SVP on C and H. So were that path's intermediates, and the reactants' complex and the deepest one where the potential binds them by over 34 kJ/mol, in one whole spin. That functional also gave the harmonic vibrations (by finite differences), the dipoles, the Mayer bond orders and the Hirshfeld charges, whose free atoms are spherical, spin-restricted Hartree–Fock ones.", "energies": "Single points on those structures in def2-TZVPD, with no counterpoise correction. ωB97M-V is the main method, and each molecule has the spin that is lowest in it. Open shells are unrestricted, and so is a singlet saddle, pair's complex or molecule with a partly filled d shell, where ωB97X-D3(BJ) finds that lower. Those states were tested for stability only in that functional, from which the others start. The d⁰ molecules of Cr, Ru and Os were tested too, unless a doubt says otherwise, but are taken as open shells only where all four functionals prefer that by 8 kJ/mol or more, since exact exchange favours it. Other singlet molecules are restricted and untested. r²SCAN has no exact exchange, and usually puts barriers too low. Spin–orbit coupling is left out, but for the levels of free O, OH and halogen atoms, which are from separate first-order PBE0 runs in our DFT code.", "thermal_terms": "Ideal gases at 1 bar, of rigid rotors with unscaled harmonic vibrations, each in one conformer. The entropy of modes under about 100 cm⁻¹ is damped by Grimme's formula. All the methods share these terms.", "rates": "Transition-state theory from the free reactants over each saddle, with Eckart's tunnelling. That is in series with their meeting, as hard spheres 5 Å across, and with the products' parting, by detailed balance with such a meeting (or for a single product, with its falling apart at kT/h). They're forward rates, in the limit of high pressure, with any complex in a steady state. An error of 10 kJ/mol changes one eightfold at 300 °C. The shared entropies' error can be tenfold too, and isn't in the spread."}, "known_errors": ["Against measurements on small molecules, ωB97M-V missed three of our five marks. Its reaction enthalpies are off by 7 kJ/mol on average (8%) in 27 cases with no transition metal, which passed, and by 20 (24%) in 14 with one, which missed. Its 16 rates of abstraction are off threefold on average, which passed. Its 12 other rates are off twentyfold, and their changes between like cases by 106%, which missed. The worst are its only two of transition metals: Ti(NMe2)4 with NH3 is ten million times too slow, for no known reason, and Fe(CO)4 with H2, which changes spin, 20,000 times too fast. Its 20 activation energies are off by 7 kJ/mol (42%), which missed. In that order CCSD(T), which lacks that Ti case, is off by 6%, 16%, elevenfold, eightfold and 21%. Four more cases have no calculated rate. Nearly all the rates are of silanes and germanes, and none is of Mo, W, Ru, Rh or Ir, nor of an exchange between centres, a silylation, an addition to an oxo or a transfer of O.", "In 47 random cases with a rate, most of them small, a separate search from other random starts gave one over ten times higher in 1 (2%), by 300,000 times, and over ten times lower in 2.", "DFT refines only the potential's lowest saddle for a stage, unless that fails. "], "molecules": {"Cu(acac)2": {"spin": "doublet", "reacting_bonds": ["Cu–O 1.92 Å, order 0.58; summed over that group's 2 donor atoms, 1.16"], "charges_e": ["Cu +0.65"], "dipole_D": 0.0, "symmetry_number": 4}, "HN(CH3)2": {"spin": "singlet", "reacting_bonds": ["H–N 1.01 Å, order 0.98"], "dipole_D": 1.07, "symmetry_number": 1}, "Cu(N(CH3)2)(acac)": {"spin": "doublet", "reacting_bonds": ["Cu–N 1.81 Å, order 1.02"], "charges_e": ["Cu +0.49"], "dipole_D": 0.32, "symmetry_number": 2}, "Hacac": {"spin": "singlet", "reacting_bonds": ["H–O 1.01 Å, order 0.86"], "dipole_D": 3.23, "symmetry_number": 1}}, "reaction_enthalpy_at_298_K_kJ_mol": {"ωB97M-V": 90.6, "PW6B95-D3(BJ)": 87.0, "PBE0-D3(BJ)": 80.3, "r²SCAN-D4": 75.3, "range": "15.3 kJ/mol, 18% of their mean size", "signs": "agree"}, "of_which_zero_point_kJ_mol": -4.6, "reaction_entropy_at_298_K_J_mol_K": 30.0, "ωB97M-V_reaction_free_energy_at_1_bar_kJ_mol": {"100 °C": 79.5, "200 °C": 76.5, "300 °C": 73.6, "400 °C": 70.6}, "paths": [{"whole_spin": "doublet", "tries": 208, "path": "The lowest found. A lower one may exist.", "stages": [{"saddle_between": "the reactants' complex and the products' complex, by descents on the potential, whose saddle is like this one", "imaginary_mode_cm-1": "66i", "enthalpy_over_the_free_reactants_at_298_K_kJ_mol": {"ωB97M-V": 73.7, "PW6B95-D3(BJ)": 75.0, "PBE0-D3(BJ)": 69.2, "r²SCAN-D4": 60.4, "range": "14.6 kJ/mol, 21% of their mean size", "signs": "agree"}, "of_which_zero_point_kJ_mol": -3.3, "entropy_at_298_K_J_mol_K": -143.6, "parting": ["Cu–O 2.36 Å, order 0.11", "H–N 2.14 Å, order 0.05"], "forming": ["Cu–N 1.84 Å, order 0.90", "H–O 0.99 Å, order 0.89"], "charge_on_the_first_reactants_atoms_e": 0.02, "spin_on_them": 0.6, "structure_Å": "Cu 0.00 0.00 0.00; C 3.67 -2.09 0.01; H 3.60 -2.48 -1.02; H 4.36 -1.23 -0.01; H 4.08 -2.87 0.66; C 2.31 -1.61 0.45; O 1.76 -0.76 -0.32; C 1.76 -2.12 1.64; H 2.35 -2.85 2.19; C 0.51 -1.77 2.18; C 0.06 -2.40 3.48; H 0.80 -3.12 3.88; H -0.89 -2.92 3.32; H -0.12 -1.61 4.22; O -0.32 -0.95 1.68; C 0.82 2.27 -4.96; H 0.11 3.07 -5.25; H 0.46 1.33 -5.41; H 1.82 2.50 -5.35; C 0.82 2.14 -3.46; O -0.38 1.87 -2.99; C 1.97 2.28 -2.72; H 2.90 2.46 -3.25; C 2.00 2.19 -1.28; C 3.34 2.22 -0.59; H 3.22 2.49 0.47; H 4.04 2.92 -1.09; H 3.77 1.21 -0.65; O 0.97 2.07 -0.60; C -2.67 -0.17 -0.85; H -3.46 0.34 -1.44; H -2.30 -1.02 -1.44; H -3.16 -0.57 0.06; N -1.60 0.74 -0.53; H -0.40 1.71 -2.01; C -2.08 1.88 0.22; H -2.54 1.57 1.19; H -2.86 2.43 -0.34; H -1.26 2.58 0.43"}], "lowest_complexes_found": [{"what": "the reactants' complex", "enthalpy_over_the_free_reactants_at_298_K_kJ_mol": {"ωB97M-V": -54.4, "PW6B95-D3(BJ)": -48.1, "PBE0-D3(BJ)": -49.2, "r²SCAN-D4": -49.9, "range": "6.3 kJ/mol, 12% of their mean size", "signs": "agree"}, "entropy_at_298_K_J_mol_K": -161.7, "parting": ["Cu–O 1.95 Å, order 0.55; summed over that group's 2 donor atoms, 1.09", "H–N 1.01 Å, order 0.96"], "forming": ["Cu–N 2.30 Å, order 0.19", "H–O 2.86 Å, order 0.00"], "charge_on_the_first_reactants_atoms_e": -0.09, "spin_on_them": 1.0}]}], "rates": {"°C": [100, 200, 300, 400], "log10_rate_constant_cm3_per_molecule_and_s": {"ωB97M-V": [-24.4, -22.2, -20.7, -19.7], "PW6B95-D3(BJ)": [-24.6, -22.3, -20.8, -19.8], "PBE0-D3(BJ)": [-23.8, -21.7, -20.3, -19.3], "r²SCAN-D4": [-22.5, -20.7, -19.5, -18.6], "range": [2.1, 1.6, 1.3, 1.2]}, "ωB97M-V_log10_chance_per_collision": [-14.9, -12.8, -11.3, -10.3], "ωB97M-V_limited_at_300_°C_by": "a saddle", "ωB97M-V_tunnelling_factor_at_the_highest_saddle": [1.0, 1.0, 1.0, 1.0]}, "run_times": ["search over shapes, conformers and spins, with the learned potential OrbMol-v2 (29 atoms): 70 s on 16 vCPUs (Intel Xeon).", "ωB97X-D3(BJ) relaxations and vibrations, and single points in four functionals, in PySCF, 2 runs (24 to 29 atoms): 2,869 to 5,651 s each on 16 vCPUs (AMD EPYC).", "search over shapes, conformers and spins, with the learned potential OrbMol-v2, 3 runs (10 to 24 atoms): 25 to 93 s each on 4 vCPUs (AMD EPYC).", "ωB97X-D3(BJ) relaxations and vibrations, and single points in four functionals, in PySCF (10 atoms): 95 s on 4 vCPUs (AMD EPYC).", "ωB97X-D3(BJ) relaxations and vibrations, and single points in four functionals, in PySCF (15 atoms): 399 s on 8 vCPUs (AMD EPYC).", "search for a reaction's path, with the learned potential OrbMol-v2, 2 runs (39 atoms): 4,694 to 4,905 s each on 16 vCPUs (AMD EPYC).", "ωB97X-D3(BJ) saddle search and vibrations, and single points in four functionals, in PySCF (39 atoms): 17,474 s on 32 vCPUs (AMD EPYC).", "ωB97X-D3(BJ) relaxation of a complex, its vibrations, and single points in four functionals, in PySCF (39 atoms): 15,116 s on 32 vCPUs (AMD EPYC)."]}